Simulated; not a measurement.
{"material": "Pm-3m CsPbCl₃(100) on P4/nmm SnO(001)", "family": "junctions of semiconductors and insulators", "design": {"substrate": "SnO", "film": "CsPbCl3", "fit": 1}, "method": "One abrupt interface between two stoichiometric slabs in vacuum, at 0 K, with the film strained to the substrate. Indices are on the axes of each space group's standard setting. Each crystal was relaxed beforehand in r²SCAN+rVV10 in VASP. The learned potential PET-MAD ranked its faces and endings, and with D3 chose the arrangement, and but for magnetic metals and some other magnets set the film's thinning and inner displacements and each slab's far face, which DFT holds as they are. r²SCAN+rVV10 in our DFT code (PAW, 480 eV, dipole correction) relaxed up to 6 Å on each side of the interface, and the same atoms of each slab alone, for up to three pairs of endings. The values are those of the pair with the highest work of separation less the cost of its two cuts, which is the potential's less what the bare slabs gain in DFT. Band edges are those of the unstrained bulk crystals in HSE06, plus any spin–orbit shift, lined up by the atoms' potentials in each slab's middle, and followed to the interface along any field there. The spin–orbit shifts of SnO and CsPbCl₃ are HSE06's own, on that build. They're how far the whole zone's edges move, against the mean potential, when the coupling is turned on.", "check_against_measurements": {"summary": "The valence offsets were compared with published measurements on 103 pairs, whatever face was measured, and the conduction offsets on 40, many of them derived from measured gaps. They were 0.91 and 0.93 eV off (root mean square). Half of the valence offsets were within 0.38 eV, but 19 missed by over 1 eV, and the worst by 3.9 eV. Sorted afterwards, those with a face that is said to be made neutral by a partly filled plane, or with a warning of a field, did no better than predicting no change, and those with a gap of over 6 eV were about 1.2 eV off. The work and the dipole are unchecked. About a fifth of the library was added after this comparison: most of its magnets, ordered alloys and semimetals, every crystal of over 24 atoms, and those with Pr, Nd or a noble gas.", "properties": {"valence offset": {"bar": "missed, with a mean error in a change of 0.92 eV, against a bar of 0.35 and 1.76 for predicting no change", "least_change_taken_as_resolved": "0.95 eV"}, "conduction offset": {"bar": "missed, with a mean error in a change of 0.70 eV, against a bar of 0.35 and 1.42 for predicting no change", "least_change_taken_as_resolved": "0.95 eV"}}}, "warnings": ["Nothing tests how far the two crystals would react in time, or whether this interface could be grown. Other faces, endings or oxygen contents can give very different values."], "caution": "Some of these results are doubtful; see the notes after them.", "substrate": {"formula": "SnO", "space_group": "P4/nmm", "lattice_lengths_A": [3.797, 3.797, 4.771], "face": "(001)", "cells_in_the_ending": 1, "outer_planes_before_relaxing": "Sn, O₂ at 1.2 Å, Sn at 2.3 Å", "on_the_relaxed_bare_face": "each element's outermost atom lies at a depth of 0.0 Å for Sn and 1.2 Å for O", "hse06_gap_eV": 0.24, "r2scan_rvv10_gap_without_spin_orbit_coupling_eV": -0.01, "spin_orbit_coupling_included": true, "bare_ionisation_energy_eV": 4.37, "bare_electron_affinity_eV": 4.14}, "film": {"formula": "CsPbCl3", "space_group": "Pm-3m", "lattice_lengths_A": [5.625, 5.625, 5.625], "face": "(100)", "cells_in_the_ending": 1, "outer_planes_before_relaxing": "CsCl, PbCl₂ at 2.8 Å", "on_the_relaxed_bare_face": "each element's outermost atom lies at a depth of 0.0 Å for Cl, 0.5 Å for Cs and 2.8 Å for Pb", "note": "The lattice lengths are the unstrained crystal's, and the bare levels the strained film's.", "hse06_gap_eV": 1.34, "r2scan_rvv10_gap_without_spin_orbit_coupling_eV": 2.31, "spin_orbit_coupling_included": true, "bare_ionisation_energy_eV": 4.28, "bare_electron_affinity_eV": 2.94}, "fit": "1 cell of CsPbCl₃(100) on 2 of SnO(001), with [001] along [110], in 28.8 Å² and 60 atoms; the film is strained by −4.5% and −4.5% in the plane and +1.6% along its normal", "values": {"valence_offset_eV": -0.16, "conduction_offset_eV": 0.94, "work_of_separation_J_per_m2": 0.24, "shortest_distance_across_A": 3.92, "interface_dipole_eV": -0.26, "alignment": "straddling (type I), with the lower conduction edge in SnO and the higher valence edge in SnO"}, "standard_errors": {"valence_offset_eV": 0.04, "conduction_offset_eV": 0.04, "interface_dipole_eV": 0.21, "shortest_distance_across_A": 0.08}, "definitions": {"valence_offset_eV": "The film's valence edge less the substrate's.", "conduction_offset_eV": "The film's conduction edge less the substrate's.", "work_of_separation_J_per_m2": "The energy to part the interface into two relaxed slabs, with the film still strained.", "shortest_distance_across_A": "The shortest distance between an atom of the substrate and one of the film.", "interface_dipole_eV": "How far joining raises the film's levels against the substrate's, from where a common vacuum level puts them.", "standard_errors": "Rough allowances for tied endings, a field in a slab, charge in r²SCAN's bands or a semimetal's gap on the k-mesh. They aren't statistical, and leave out the method's own error."}, "search": ["the learned potential PET-MAD, with D3's dispersion, relaxed 32 placings of 2 pairs of endings, and has a work of separation of 0.28 J/m² for this one", "SnO ends, before relaxing and in one cell of its face, in Sn, O₂ at 1.2 Å, Sn at 2.3 Å", "CsPbCl₃ ends, before relaxing and in one cell of its face, in CsCl, PbCl₂ at 2.8 Å"], "other_endings": ["in the same DFT with CsPbCl₃ ending in PbCl₂, CsCl at 2.8 Å, which ranks 0.01 J/m² behind: valence offset −0.09 eV, conduction offset +1.02 eV, dipole +0.17 eV and work of separation 0.24 J/m², with a bare ionisation energy of 4.63 eV for CsPbCl₃ and Pb–Sn nearest across (its joined cell's furthest atom, of Cl, moved 0.59 Å)", "another pair of endings ties with the first, in this ranking or in the potential's alone, so its values could have come first"], "bonding": "shortest distance across 3.92 Å (Cl–Sn, the film's atom first); contacts within 1.17 times their covalent radii and 0.7 Å of both atoms' shortest: Cs–Sn 13.9 per nm² at 4.34–4.37 Å", "structure": {"cell_A": [[3.797, 3.797, 0.0], [-3.797, 3.797, 0.0], [0.0, 0.0, 57.6]], "symbols": "Sn O O Sn Sn O O Sn Sn O O Sn Sn O O Sn Sn O O Sn Sn O O Sn Sn O O Sn Sn O O Sn Sn O O Sn Sn O O Sn Pb Cl Cl Cs Cl Pb Cl Cl Cs Cl Pb Cl Cl Cs Cl Pb Cl Cl Cs Cl", "substrate_atoms": 40, "positions_from_the_learned_potential_A": [[-0.0, 1.9, 6.53], [3.79, 3.8, 7.69], [1.89, 1.9, 7.69], [-1.9, 3.8, 8.85], [0.0, 1.9, 11.44], [0.0, 0.0, 12.59], [1.9, 1.9, 12.59], [-1.9, 3.8, 13.74], [0.0, 1.9, 16.21], [0.0, 0.0, 17.36], [1.9, 1.9, 17.36], [-1.9, 3.8, 18.51], [0.0, 1.9, 20.98], [0.0, 0.0, 22.13], [1.9, 1.9, 22.13], [-1.9, 3.8, 23.28], [0.01, 1.89, 25.9], [0.0, 7.59, 27.06], [-1.89, 5.69, 27.06], [-1.89, 3.79, 28.21], [-0.0, 5.7, 6.53], [-0.01, 3.8, 7.69], [1.89, 5.7, 7.69], [1.89, 3.8, 8.85], [-0.0, 5.7, 11.44], [0.0, 3.8, 12.59], [-1.9, 1.9, 12.59], [1.9, 3.8, 13.74], [-0.0, 5.7, 16.21], [0.0, 3.8, 17.36], [-1.9, 1.9, 17.36], [1.9, 3.8, 18.51], [-0.0, 5.7, 20.98], [0.0, 3.8, 22.13], [-1.9, 1.9, 22.13], [1.9, 3.8, 23.28], [0.01, 5.69, 25.9], [0.01, 3.79, 27.06], [1.9, 5.69, 27.06], [1.9, 3.79, 28.21], [0.03, 1.87, 51.07], [-1.87, 3.76, 50.52], [1.93, 3.77, 50.52], [0.03, 5.66, 48.15], [0.02, 1.86, 48.29], [0.02, 1.87, 45.39], [-1.87, 3.77, 45.39], [1.92, 3.77, 45.39], [0.02, 5.67, 42.54], [0.02, 1.87, 42.54], [0.02, 1.87, 39.68], [-1.87, 3.77, 39.68], [1.92, 3.77, 39.68], [0.02, 5.67, 36.83], [0.02, 1.87, 36.83], [0.02, 1.89, 33.86], [-1.9, 3.76, 34.17], [1.93, 3.78, 34.18], [0.02, 5.71, 31.5], [0.01, 1.86, 31.07]], "relaxed_positions_A": [[-0.0, 1.9, 6.53], [3.79, 3.8, 7.69], [1.89, 1.9, 7.69], [-1.9, 3.8, 8.85], [0.0, 1.9, 11.44], [0.0, 0.0, 12.59], [1.9, 1.9, 12.59], [-1.9, 3.8, 13.74], [0.0, 1.9, 16.21], [0.0, 0.0, 17.36], [1.9, 1.9, 17.36], [-1.9, 3.8, 18.51], [0.0, 1.9, 20.98], [0.0, 0.0, 22.13], [1.9, 1.9, 22.13], [-1.9, 3.8, 23.28], [0.0, 1.89, 25.82], [0.0, 7.59, 26.98], [-1.89, 5.69, 26.97], [-1.89, 3.79, 28.12], [-0.0, 5.7, 6.53], [-0.01, 3.8, 7.69], [1.89, 5.7, 7.69], [1.89, 3.8, 8.85], [0.0, 5.7, 11.44], [0.0, 3.8, 12.59], [-1.9, 1.9, 12.59], [1.9, 3.8, 13.74], [0.0, 5.7, 16.21], [0.0, 3.8, 17.36], [-1.9, 1.9, 17.36], [1.9, 3.8, 18.51], [0.0, 5.7, 20.98], [0.0, 3.8, 22.13], [-1.9, 1.9, 22.13], [1.9, 3.8, 23.28], [0.0, 5.69, 25.82], [0.0, 3.79, 26.97], [1.9, 5.69, 26.97], [1.9, 3.79, 28.13], [0.03, 1.88, 50.99], [-1.88, 3.77, 50.44], [1.92, 3.78, 50.44], [0.02, 5.67, 48.07], [0.02, 1.87, 48.21], [0.02, 1.88, 45.32], [-1.88, 3.78, 45.32], [1.92, 3.78, 45.32], [0.02, 5.68, 42.46], [0.02, 1.88, 42.46], [0.02, 1.88, 39.6], [-1.88, 3.78, 39.6], [1.92, 3.78, 39.6], [0.02, 5.68, 36.75], [0.02, 1.88, 36.75], [0.02, 1.88, 33.83], [-1.88, 3.78, 34.12], [1.92, 3.78, 34.12], [0.02, 5.68, 31.55], [0.01, 1.88, 31.0]], "largest_force_eV_per_A": 0.076}, "notes_on_the_results": {"warnings": ["r²SCAN all but closes SnO's gap, so its edges are less sure.", "In the slab of CsPbCl₃, the elements' potentials have shifted from the bulk's by amounts that differ by 0.34 eV, and their mean places its edges.", "The comparison with measurements had no search of the whole zone, and took every spin–orbit shift from r²SCAN, so it doesn't test how the edges of SnO and CsPbCl₃ are found here."]}, "run_times": ["structure search with the learned potential PET-MAD and D3 (60 atoms): 144 s on 16 vCPUs (AMD EPYC).", "r²SCAN+rVV10 potentials and edges of a bulk crystal in our DFT code, 2 runs (4 to 5 atoms): 5 to 7 s each on 16 vCPUs (AMD EPYC, Intel Xeon).", "HSE06 band edges of a bulk crystal in our DFT code, 2 runs (4 to 5 atoms): 8 to 9 s each on 16 vCPUs (AMD EPYC).", "r²SCAN+rVV10 relaxation of a slab in our DFT code, 5 runs (20 to 60 atoms): 50 to 343 s each on 16 vCPUs (Intel Xeon).", "r²SCAN+rVV10 single point of a slab in our DFT code, 5 runs (20 to 60 atoms): 13 to 81 s each on 16 vCPUs (AMD EPYC, Intel Xeon).", "HSE06 band edges of SnO, at listed points and over the zone, in our DFT code (4 atoms): 9 s on 16 vCPUs (AMD EPYC).", "HSE06 band edges of SnO over the zone, without and with spin–orbit coupling, each started from r²SCAN, in our DFT code (4 atoms): 87 s on 16 vCPUs (Intel Xeon).", "HSE06 band edges of CsPbCl₃, at listed points and over the zone, in our DFT code (5 atoms): 10 s on 16 vCPUs (AMD EPYC).", "HSE06 band edges of CsPbCl₃ over the zone, without and with spin–orbit coupling, each started from r²SCAN, in our DFT code (5 atoms): 109 s on 16 vCPUs (Intel Xeon)."]}